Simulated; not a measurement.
{"formula": "Pa2AsN2", "space_group": "P-3m1", "property": "plasma frequency and Fermi velocity", "method": {"name": "r²SCAN", "program": "The DFT code and BoltzTraP2 26.3.1", "known_error": "In our tests on 28 metals, its plasma frequencies missed the measured ones by 13% in the median and were mostly too high, most of all in the magnets Fe and FeSn, at 1.7 and 2.6 times the measured."}, "notes": ["BoltzTraP2 interpolated the bands from 724 irreducible k-points. The sums over the Fermi surface are at 300 K, without spin–orbit coupling. The plasma frequency is Drude's, unscreened. All electrons are taken to have one mean free path λ, which isn't calculated. Correlations that make electrons heavier are left out.", "In reality an actinide's 5f bands are much changed by spin–orbit coupling and by correlation, which are left out, so these figures are only a rough guide wherever those bands reach the Fermi level.", "These are the figures of the magnetic order that is given, and can change much with that order.", "The remaining notes are on the crystal's structure and ground state.", "Few compounds of Pa have been made, so a missing competing phase is likelier than usual.", "DFT can miss strong correlation in the 5f bands of protactinium, so the real states at the Fermi level may be quite different."], "caution": "The crystal's structure or ground state is in some doubt; see the notes after the results.", "values": {"plasma_frequency_eV": 1.07, "rms_fermi_velocity_1e5_m_per_s": 1.56, "resistivity_times_mean_free_path_1e-16_ohm_m2": 70.6, "lowest_plasma_frequency_eV": 0.82, "highest_plasma_frequency_eV": 1.45, "resistivity_times_mean_free_path_along_best_axis_1e-16_ohm_m2": 40.0, "resistivity_times_mean_free_path_along_worst_axis_1e-16_ohm_m2": 114, "spin_polarisation_of_current_percent": 47}, "structure": {"cell": {"a": 3.894, "c": 6.811}, "sites": [["Pa", "2d", "1/3", "2/3", 0.2888], ["As", "1a", 0, 0, 0], ["N", "2d", "1/3", "2/3", 0.6223]], "relaxed_in": "r²SCAN", "starting_structure": "a guess, made by putting other elements into another crystal's structure, and relaxing or resizing it with learned potentials"}, "ground_state": {"method": "r²SCAN", "program": "dft", "energy_above_hull_meV_per_atom": 0, "magnetic_order": "ferromagnetic", "kind_of_order_is_decided_in_this_method": false}, "notes_on_the_results": {"notes": ["The plasma frequency is 0.82 eV in the ab plane and 1.45 along c, with a root mean square of 1.07.", "The resistivity times λ is 114 × 10⁻¹⁶ Ω m² in the ab plane and 40.0 along c, with a harmonic mean of 70.6.", "The mean plasma frequency is 0.92 eV for the majority spin and 0.55 eV for the minority spin, which add in squares. In these sums the two spins have 0.25 and 0.07 states per eV and atom, with root-mean-square velocities of 1.53 and 1.67 × 10⁵ m/s. With one relaxation time, the current's spin polarisation is 47%, in favour of the majority spin.", "The remaining notes are on the crystal's structure and ground state.", "The magnetic order is undecided, since the lowest states are too close to rank with confidence. DFT often gives a metal weak moments that the real one lacks, so this one's may not be real.", "Spin–orbit coupling takes the ground state's density of states at the Fermi level from 0.36 to 0.46 per eV per atom."]}, "run_times": {"this_property": ["r²SCAN single point with band energies, 5 runs (5 atoms, 1,352 k-points, spin-polarised): from 10 s (bands at 320 k-points) to 19 s (bands at 724 k-points) on 16 vCPUs (Intel Xeon), summing to 71 s.", "BoltzTraP2, band interpolation and Boltzmann transport, 3 runs (5 atoms, 5 bands): from 5 s (101 irreducible k-points) to 6 s (724 irreducible k-points) on 4 vCPUs (AMD EPYC), summing to 16 s.", "Together these used 20 vCPU-minutes."]}}